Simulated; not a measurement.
{"subject": "Segregation of B to the Σ17 (530)[001] symmetric tilt boundary of W (bcc)", "series": ["Guests at the Σ17 (530)[001] symmetric tilt boundary of W (bcc), in which the guest changes", "B at the grain boundaries of W (bcc), in which the boundary changes", "B at the Σ17 (530)[001] symmetric tilt boundary of bcc metals, in which the host changes"], "method": "Plane-wave PAW r²SCAN, at a cutoff of 330 eV, with no spin–orbit coupling, zero-point energy or entropy. The periodic cell has 144 sites and one guest for every 0.88 nm² of the boundary, 9.5 Å from its images. Its size is fixed, and its second boundary, whose atoms are held, is 13.3 Å away. The learned potential PET-MAD proposed forms at the boundary from 62 starts. r²SCAN relaxed 6 of those forms, mostly the likeliest to be lowest. The perfect crystal, in a cell of 128 sites, was searched likewise. The starts had the guest both on sites and in holes, and an atom that it replaces goes to the perfect crystal. A guest beside a vacancy wasn't tried, and a large one may lie lower there. Relaxations ran to 0.015 eV/Å, looser than the program's default, on 4 k-points with a Gaussian smearing of 0.25 eV. Each energy is a single point on 25 k-points, at a smearing of 0.15 eV, with a search for lower electronic states, extrapolated to no smearing. In those the program solves a few k-points and interpolates to the rest, which isn't its default, and the search's trials take a coarser mesh. The other cells' meshes are about as dense. The other methods are such single points on r²SCAN's lowest structures, scaled to their own volume of W: PBEsol (330 eV, lengths × 0.9952) and RPBE (330 eV, lengths × 1.0091). Neighbours are an element's atoms up to 1.25 times as far as its nearest. A segregation energy is a form's energy less that of the guest's lowest form in the perfect crystal, so a negative one means that the boundary binds it. Whether the guest would dissolve or precipitate isn't tested.", "known_errors": "In our tests on 14 cases in metals, twice the area moved the lowest segregation energy by 0.04 eV on average (6% of the mean size, and at most 0.20 eV), and the change in the work of separation by 0.05 eV on average (5% of the mean size, and at most 0.39 eV). Harder searches on other potentials found a form over 0.05 eV lower, in the bulk or at the boundary, in none of 40 random cases, and on the faces in 1 of 40.", "lab_check": "This sort missed its lab check, of segregation energies in metals. Differences between guests' enthalpies in one metal were off by 0.43 eV, or 139% of their measured size. The median of three of our higher-energy boundaries stood for a polycrystal. Ours is the lowest site's energy at 0 K, while a measurement is made hot, and averages over many sites.", "clean_boundary": {"method": "r²SCAN", "crystal": "bcc", "sigma": 17, "disorientation_deg": 28.07, "energy_J_m2": 2.791, "excess_volume_A": 0.29, "work_of_separation_J_m2": 5.08, "roomiest_hole_radius_A": 2.07, "roomiest_hole_radius_in_the_bulk_A": 1.77, "repeat_in_coincidence_cells": 1, "found_by": "A search of 1,990 trials on interatomic potentials, ranked by the learned PET-MAD, varied the grains' slide, the boundary's number of atoms and its repeat, at the crystal's composition. r²SCAN relaxed the lowest candidates, and this is the lowest of those that ended soundly, or the simplest that ties with it. Another form lies within 3% of its energy."}, "in_the_perfect_crystal": [{"form": "interstitial", "r²SCAN": {"nearest_site_of_the_clean_cell_A": 1.58, "guest_to_neighbours_A": {"W": [1.97, 1.97, 2.21, 2.21, 2.21, 2.21]}, "guest_Voronoi_volume_A3": 9.6, "largest_move_of_the_host_A": 0.38, "guest_Bader_charge_e": -1.28}}, {"form": "in place of W", "r²SCAN": {"site_without_the_guest": {"neighbours": "14 W at a mean 2.92 Å", "Voronoi_volume_A3": 15.9}, "guest_off_that_site_A": 0.76, "guest_to_neighbours_A": {"W": [2.35, 2.35, 2.36, 2.36, 2.44]}, "guest_Voronoi_volume_A3": 14.9, "largest_move_of_the_host_A": 0.03, "guest_Bader_charge_e": -0.77, "above_the_lowest_eV": 0.6}}], "at_the_boundary": [{"form": "interstitial, 0.5 Å from the plane", "such_places_per_nm2": 6.83, "r²SCAN": {"nearest_site_of_the_clean_cell_A": 1.85, "guest_to_neighbours_A": {"W": [2.21, 2.23, 2.25, 2.26, 2.41, 2.46, 2.6, 2.62]}, "guest_Voronoi_volume_A3": 11.3, "largest_move_of_the_host_A": 0.38, "guest_Bader_charge_e": -1.12, "segregation_energy_eV": -3.97}}, {"form": "interstitial, 1.6 Å from the plane", "such_places_per_nm2": 6.83, "r²SCAN": {"nearest_site_of_the_clean_cell_A": 1.35, "guest_to_neighbours_A": {"W": [2.18, 2.25, 2.26, 2.29, 2.38, 2.54, 2.59, 2.6]}, "guest_Voronoi_volume_A3": 11.4, "largest_move_of_the_host_A": 0.95, "guest_Bader_charge_e": -1.11, "segregation_energy_eV": -3.34}}, {"form": "interstitial, 2.6 Å from the plane", "such_places_per_nm2": 6.83, "r²SCAN": {"nearest_site_of_the_clean_cell_A": 1.11, "guest_to_neighbours_A": {"W": [2.2, 2.27, 2.3, 2.4, 2.44, 2.45, 2.55, 2.75]}, "guest_Voronoi_volume_A3": 11.6, "largest_move_of_the_host_A": 1.37, "guest_Bader_charge_e": -1.02, "segregation_energy_eV": -2.55}}, {"form": "interstitial, 1.6 Å from the plane", "such_places_per_nm2": 6.83, "r²SCAN": {"nearest_site_of_the_clean_cell_A": 1.32, "guest_to_neighbours_A": {"W": [2.11, 2.15, 2.15, 2.16, 2.28, 2.32]}, "guest_Voronoi_volume_A3": 11.1, "largest_move_of_the_host_A": 0.86, "guest_Bader_charge_e": -1.21, "segregation_energy_eV": -2.54}}, {"form": "interstitial, 0.6 Å from the plane", "such_places_per_nm2": 6.83, "r²SCAN": {"nearest_site_of_the_clean_cell_A": 1.63, "guest_to_neighbours_A": {"W": [2.08, 2.13, 2.15, 2.15, 2.29, 2.4]}, "guest_Voronoi_volume_A3": 11.1, "largest_move_of_the_host_A": 0.45, "guest_Bader_charge_e": -1.18, "segregation_energy_eV": -2.23}}, {"form": "in place of W, 0.6 Å from the plane", "such_places_per_nm2": 6.83, "r²SCAN": {"site_without_the_guest": {"neighbours": "8 W at a mean 2.75 Å", "Voronoi_volume_A3": 16.5}, "guest_off_that_site_A": 1.49, "guest_to_neighbours_A": {"W": [2.21, 2.23, 2.33, 2.34, 2.4, 2.44]}, "guest_Voronoi_volume_A3": 13.8, "largest_move_of_the_host_A": 0.22, "guest_Bader_charge_e": -1.0, "segregation_energy_eV": -2.21}}], "lowest_form": {"segregation_energy_eV": {"r²SCAN": -3.97, "PBEsol": -3.86, "RPBE": -3.6}, "agreement": "The methods agree on the sign. In r²SCAN, PBEsol and RPBE the boundary binds the guest. They span 0.37 eV, or 9% of the largest."}, "cohesion": {"method": "The cell is parted at the weakest cut that was found for the clean boundary (others may be as weak) by 13 Å of vacuum, with a dipole correction, and relaxed. The change in the work of separation is the guest's energy on the faces less that in its lowest form at the boundary (Rice and Wang's measure), so a positive one strengthens it and a negative one embrittles it. This is ideal brittle parting, with no plasticity, and it matters only as far as the guest gathers there. r²SCAN relaxed 2 of the potential's forms on the faces.", "lab_check": "This sort passed its lab check, of the sign of a guest's effect on cohesion in metals. Most of those measurements are loose, and the size of the change is unchecked.", "with_the_guest_in_its_lowest_form_on_or_just_under_either_face": {"form": "added, in the outermost plane of a face", "r²SCAN": {"guest_to_neighbours_A": {"W": [2.25, 2.26, 2.27, 2.27, 2.34]}, "largest_move_of_the_host_A": 0.21, "guest_Bader_charge_e": -1.04, "change_in_work_function_eV": 0.13, "segregation_energy_eV": -4.02}, "change_in_work_of_separation_eV_per_guest": {"r²SCAN": -0.05, "PBEsol": 0.03, "RPBE": -0.01}, "at_this_coverage": {"r²SCAN": {"J_m2": -0.01, "percent_of_the_clean_work": -0.2}}, "agreement": "In r²SCAN, PBEsol and RPBE the value is within 0.05 eV of zero."}, "with_the_guest_left_where_that_cut_finds_it": "the same form"}, "structure": {"about": "The lowest form at the boundary, relaxed in r²SCAN, in Å, from the guest outwards. The boundary is normal to z.", "cell": [[9.507, 0.0, 0.0], [4.753, 9.239, 0.0], [0.0, 0.0, 26.667]], "atoms": "B 0.00 0.00 0.00; W 1.20 0.98 -1.58; W -1.19 1.07 1.55; W -1.57 -1.61 0.02; W 1.61 -1.59 0.01; W 0.24 -1.12 2.12; W -0.22 -1.25 -2.11; W -2.00 0.95 -1.35; W 1.98 1.03 1.37; W -0.57 3.17 -1.11; W 0.53 3.24 1.12; W -2.92 -1.12 2.13; W 0.07 -3.78 0.14; W 2.94 -1.25 -2.13; W -0.39 1.44 -3.69; W 0.38 1.59 3.70; W 3.42 -1.12 2.12; W -3.39 -1.26 -2.12; W 2.59 3.17 -1.11; W -2.64 3.24 1.10; W -1.28 -3.32 2.57; W 1.29 -3.45 -2.52; W -1.24 -0.57 4.26; W 1.25 -0.73 -4.25; W 1.89 -3.31 2.55; W 4.27 0.96 -1.39; W -1.88 -3.45 -2.52; W 1.92 -0.56 4.24; W -1.91 -0.72 -4.23; W 2.80 1.44 -3.71; W -3.11 -3.77 0.16; W -2.80 1.60 3.71; W -4.72 -1.45 0.01; W 3.69 3.20 1.11; W 1.18 3.67 -3.20; W -1.20 3.81 3.19; W -1.99 3.65 -3.18; W -3.55 1.43 -3.66; W 1.97 3.79 3.17; W 3.54 1.58 3.68; W 5.21 1.05 1.41; W 0.35 -2.73 4.77; W -0.34 -2.90 -4.75; W -4.46 -3.31 2.56; W -4.42 -0.56 4.24; W -2.82 -2.74 4.77; W 2.83 -2.91 -4.76; W 1.22 1.98 -5.86; W -1.21 2.17 5.86; W -0.36 -0.19 -6.41; W 0.36 0.00 6.42; W -1.96 1.98 -5.85; W 4.35 3.65 -3.19; W 1.96 2.16 5.85; W -3.51 -2.90 -4.76; W -5.04 -3.44 -2.52; W -5.08 -0.72 -4.23; W 5.77 3.13 -1.11; W -0.37 4.17 -5.32; W 0.37 4.34 5.33; W 2.81 -0.20 -6.41; W -2.81 0.00 6.42; W 5.14 3.80 3.17; W -6.26 -3.74 0.07; W -3.52 -0.19 -6.41; W 2.80 4.17 -5.32; W 3.53 0.00 6.42; W -1.22 -2.18 6.94; W 1.22 -2.38 -6.93; W 1.95 -2.18 6.94; W -1.94 -2.37 -6.92; W 4.39 1.98 -5.85; W 3.54 4.34 5.33; W 5.12 2.16 5.85; W -5.99 -2.73 4.77; W -0.38 2.51 -8.02; W 0.39 2.73 8.02; W -4.38 -2.18 6.94; W 1.22 0.34 -8.57; W 0.38 -4.34 7.50; W -1.22 0.57 8.58; W -0.37 -4.54 -7.49; W -1.95 0.34 -8.57; W 1.95 0.57 8.58; W 2.79 2.51 -8.02; W -2.78 2.73 8.02; W -5.11 -2.37 -6.92; W 5.97 4.16 -5.32; W -2.78 -4.34 7.50; W 3.56 2.72 8.02; W 0.36 -1.63 9.11; W -0.36 -1.84 -9.10; W -3.54 -4.54 -7.50; W 6.71 4.34 5.33; W 4.39 0.34 -8.57; W -4.39 0.57 8.58; W -2.81 -1.63 9.11; W 2.81 -1.84 -9.10; W 3.53 -1.63 9.11; W -3.53 -1.84 -9.10; W 5.96 2.51 -8.02; W -1.14 -3.77 9.70; W -5.95 -4.34 7.50; W 1.18 -4.01 -9.65; W 2.03 -3.77 9.70; W -1.98 -4.01 -9.65; W 1.18 3.03 -10.17; W -1.12 3.27 10.15; W -1.99 3.03 -10.17; W -0.33 0.88 -10.78; W 2.05 3.27 10.15; W 0.31 1.12 10.83; W -6.71 -4.54 -7.49; W 2.84 0.88 -10.78; W -2.86 1.12 10.83; W -4.31 -3.77 9.70; W -1.33 -1.05 11.18; W -3.49 0.88 -10.77; W 1.28 -1.33 -11.22; W 1.84 -1.05 11.18; W 3.48 1.12 10.83; W -1.89 -1.33 -11.22; W 4.34 3.03 -10.17; W -5.15 -4.01 -9.65; W 5.22 3.27 10.15; W -4.50 -1.05 11.18; W -5.06 -1.33 -11.22; W -0.48 -3.50 -11.91; W 0.64 -3.31 12.05; W 2.69 -3.50 -11.91; W -2.52 -3.31 12.05; W -0.54 3.57 -12.25; W 0.69 3.70 12.25; W -3.65 -3.50 -11.91; W 2.63 3.57 -12.25; W -2.48 3.70 12.25; W 1.44 1.31 -13.12; W -1.73 1.31 -13.12; W -0.10 -0.92 -13.32; W 3.86 3.70 12.25; W 3.06 -0.92 -13.32; W -5.69 -3.31 12.05; W -3.27 -0.92 -13.32; W 4.61 1.31 -13.12; W 5.80 3.57 -12.25"}, "run_times": ["relaxations with the learned potential PET-MAD, which propose the guest's sites, 4 runs (128 to 144 atoms): 77 to 285 s each on 16 vCPUs (AMD EPYC).", "r²SCAN relaxation, 19 runs (128 to 145 atoms): 105 to 1,855 s each on 8 vCPUs (AMD EPYC, Intel Xeon).", "r²SCAN single point, with a search for lower electronic states, in the DFT code, 5 runs (128 to 144 atoms): 31 to 64 s each on one H200.", "PBEsol stresses of the perfect crystal, for its lattice, in the DFT code (1 atoms): 4 s on 16 vCPUs (AMD EPYC).", "PBEsol single point, with a search for lower electronic states, in the DFT code, 2 runs (128 to 129 atoms): 14 to 17 s each on one H200.", "RPBE stresses of the perfect crystal, for its lattice, in the DFT code (1 atoms): 5 s on 16 vCPUs (AMD EPYC).", "RPBE single point, with a search for lower electronic states, in the DFT code, 2 runs (128 to 129 atoms): 12 to 17 s each on one H200.", "r²SCAN single point, with a search for lower electronic states, in the DFT code, 6 runs (144 to 145 atoms): 607 to 1,148 s each on 16 vCPUs (AMD EPYC, Intel Xeon, Intel Xeon 6975P-C).", "PBEsol single point, with a search for lower electronic states, in the DFT code, 4 runs (144 to 145 atoms): 26 to 51 s each on one H100.", "RPBE single point, with a search for lower electronic states, in the DFT code, 4 runs (144 to 145 atoms): 21 to 35 s each on one H100.", "r²SCAN single point, with a search for lower electronic states, in the DFT code (145 atoms): 70 s on one H100."]}